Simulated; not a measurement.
{"formula": "Zr10Ga6C", "space_group": "P-31m", "property": "orbital make-up of the electronic states", "method": {"name": "r²SCAN, with Löwdin's projections of the states", "program": "our DFT code", "known_error": "In our tests on 61 crystals, our DFT code and VASP agreed within 0.05 eV on a centre and 1 point on a share nine times in ten, but another choice of orbitals often changes a share by 10 to 60% of itself, and typically moves a centre by 0.1 eV, or by 0.3 for an early metal's d and 0.7 for a metal's p."}, "notes": ["Our DFT code projects the states on free atoms' orbitals, made orthogonal by Löwdin's method, and our own script averages over energy, so counts and shares are approximate.", "A shell's centre is the mean energy of the middle 80% of its filled states, over all its element's atoms, and its marks are the means around their 10% and 90% points. Its count includes its share of the bonds, so a formally empty shell has one too.", "Energies are from the Fermi level, and states are counted down to −17 eV. A shell may have gaps between its marks, so its centre is a mean and needn't be a level. Weight in a distant band can pull a mark far out, and the centre too.", "Densities of states are of both spins, and are converged to about 5%, except beside narrow peaks and in dips. Those at the Fermi level are averaged over about 0.1 eV, so beside a steep edge they take in its tail.", "The rest of the states lies in shells that aren't named, such as most elements' outer s, or in no orbital, as between the atoms. Most metals' empty p shells aren't projected on, so their neighbours' counts and shares take in part of that weight."], "values": {"filled_shells": {"Zr 4d": {"electrons_per_atom": 2.9, "centre_eV": -1.63, "lower_mark_eV": -5.1, "upper_mark_eV": -0.3}, "Ga 4s": {"electrons_per_atom": 1.2, "centre_eV": -6.32, "lower_mark_eV": -7.5, "upper_mark_eV": -3.6}, "Ga 4p": {"electrons_per_atom": 2.5, "centre_eV": -1.82, "lower_mark_eV": -4.4, "upper_mark_eV": -0.5}, "C 2p": {"electrons_per_atom": 3.3, "centre_eV": -3.06, "lower_mark_eV": -4.0, "upper_mark_eV": -1.7}}, "states_at_the_fermi_level_per_eV_per_atom": 0.75, "mean_states_per_eV_per_atom_in_ranges_from_the_fermi_level": {"−1.5 to 0 eV": 0.96, "−0.3 to 0 eV": 0.7, "0 to 0.3 eV": 0.8, "0 to 1.5 eV": 0.54}, "shares_at_the_fermi_level_percent": {"Zr 4d": 82, "Ga 4p": 12, "C 2p": 1, "Ga 4s": 1, "the rest": 4}, "states_at_the_fermi_level_per_eV_per_atom_of_its_element": {"Zr 4d": 1.04, "Ga 4s": 0.016, "Ga 4p": 0.26, "C 2p": 0.16}}, "structure": {"cell": {"a": 8.113, "c": 5.736}, "sites": [["Zr", "2c", "1/3", "2/3", 0], ["Zr", "2d", "1/3", "2/3", 0.5], ["Zr", "6k", 0.234, 0, 0.2382], ["Ga", "6k", 0.3965, 0, 0.7462], ["C", "1a", 0, 0, 0]], "relaxed_in": "r²SCAN", "starting_structure": "a guess, made by putting other elements into another crystal's structure, and relaxing or resizing it with learned potentials"}, "ground_state": {"method": "r²SCAN", "program": "our DFT code", "energy_above_hull_meV_per_atom": 2, "magnetic_order": "none"}, "notes_on_the_results": {"notes": ["Within 1.5 eV of the Fermi level the density of states, per eV and atom and averaged over about 0.1 eV, is highest (1.26) at −1.25 eV. It stays above half of that from −1.48 to +0.28 eV. Within 1.5 eV of the Fermi level it is lowest (0.24) at the upper end of that range."]}, "run_times": {"this_property": ["Our DFT code, r²SCAN single point with density of states (17 atoms, 150 k-points, 1,200-point k-mesh for the density of states): 40 s on 16 vCPUs (AMD EPYC)."]}}